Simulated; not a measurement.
{"title": "Diffusion of P through Mo, as an interstitial", "series": ["Light impurities in Mo, between the sites", "P in elemental metals, between the sites"], "method": "Plane-wave PAW DFT in VASP 6.6.1, in a neutral periodic cell of the ideal crystal, of fixed size, with no spin–orbit coupling. The supercells have no spin, though PBEsol tested the guest's main structures for a moment. The learned potentials PET-OMat-S 1.0 and PET-MAD-S 1.6 proposed structures and shaped the optimiser's steps, and give none of the values. r²SCAN relaxed them with quicker settings: a coarse 2×2×2 k-mesh, a smearing of 0.2 eV, a cutoff of 400 eV, and softer PAW datasets, some with fewer semicore shells. Those also gave the guest's force constants, by central differences with the host held still. Its final energies are single points at 500 eV, with the recommended or harder datasets, on a 5×5×5 mesh in the coarse mesh's density (Harris's energy), extrapolated from a smearing of 0.1 eV to none. For those each structure was given any symmetry that it had within 0.1 Å, and stretched to those datasets' lattice, which was relaxed at 800 eV. r²SCAN+rVV10, PBEsol and RPBE gave single points at those structures on the coarse mesh, stretched to each one's own lattice (for r²SCAN+rVV10 only to first order, by the pressure), and take r²SCAN's correction for the mesh and its force constants. Each relaxed its own gases and elements.", "search": "Between them the potentials found 4 forms and tried 34 paths. r²SCAN's runs on those that could matter numbered 5 for single points, 1 for relaxations and 1 for searches for saddles. Each new saddle that converged was followed down to its ends. Twenty random cases were searched again, harder and from another seed but with the same potentials. They gave no path that was over 0.02 eV (1%) lower. The guest may push out a host atom that stays near, but the crystal has no other defect. In a real film, grain boundaries are often much faster than the lattice.", "definitions": "A migration barrier is the highest saddle of the lowest path found on which the guest can travel without end in those directions, over its lowest form. Directions are on the conventional cell's three axes. The diffusivity is a lone interstitial's, from harmonic transition-state theory for each hop found, summed over the crystal's network of them. It counts only the guest's own vibrations, and leaves out the host's, tunnelling, recrossing, expansion, melting and changes of phase. The theory fails where a barrier is under a few kT, and an error of 0.1 eV is 0.75 decades at 400 °C. The activation energy and D₀ are those of the tangent to ln D against 1/kT. The permeability is the interstitials' steady flux times a film's thickness, with 1 bar of each named gas on one side and no guest on the other. It assumes a dilute solution, surfaces in equilibrium with the gases, and that no compound of the guest forms, so under a reactive gas it's only a coefficient, to be scaled down to the guest's real activity. A relaxation volume is the defect's swelling of the crystal at a fixed shape: the rise in the cell's pressure times its volume, over the bulk modulus for an even scaling of the perfect crystal. A free crystal's can differ much where the crystal is anisotropic or its atoms shift under pressure, and a small one even in sign. The strain energy is roughly what the even swelling would release, and hasn't been taken off.", "known_errors": "We found no sound measurement for this sort of guest and host, so these values are unchecked. In tests, a still finer mesh moved barriers by up to 0.04 eV (3%) in eight cases, harder datasets at 600 eV by up to 0.01 eV (1%) in six, and a self-consistent density by as much in five. The fine mesh's own correction can be 0.2 eV (about 10%), so the path that the coarse one chose may not be quite the lowest. The cell's size wasn't tested. Relaxation volumes come from the coarse mesh, and were up to 12% off for five interstitials, and probably about 20% for copper's vacancy, though one doubtful test gave 50%. A hop that seemed to lie well under the highest had only one single point, which can miss its top.", "host": {"name": "Mo", "structure": "body-centred cubic", "space_group": "Im-3m (229)", "r²SCAN lattice constants, Å": [3.156, 3.156, 3.156], "r²SCAN bulk modulus, under a uniform stretch with no relaxation, GPa": 270, "supercell": "108 sites, about 13 Å or more from their images"}, "traps": "In r²SCAN, a vacancy binds this guest by 6.92 eV. With vacancies in equilibrium, r²SCAN has only about 10^-30 of the guests as interstitials at 400 °C. So a measured diffusivity would be that much lower, unless the guest moves faster with vacancies, which wasn't calculated. Such traps lower the effective diffusivity, but not the steady permeation by interstitials.", "values": {"migration barrier in all three dimensions, eV": {"static": {"r²SCAN": 0.34, "r²SCAN+rVV10": 0.33, "PBEsol": 0.26, "RPBE": 0.27}, "with zero-point energies": {"r²SCAN": 0.31, "r²SCAN+rVV10": 0.31, "PBEsol": 0.23, "RPBE": 0.25}}, "agreement": "r²SCAN, r²SCAN+rVV10, PBEsol and RPBE put the lowest static barrier from 0.26 to 0.34 eV, a spread of 24% of r²SCAN's value.", "diffusivity": {"log₁₀ D, with D in m²/s": {"100 °C": {"r²SCAN": -11.8, "r²SCAN+rVV10": -11.8, "PBEsol": -10.7, "RPBE": -10.9}, "400 °C": {"r²SCAN": -9.8, "r²SCAN+rVV10": -9.8, "PBEsol": -9.2, "RPBE": -9.3}, "800 °C": {"r²SCAN": -8.9, "r²SCAN+rVV10": -8.9, "PBEsol": -8.5, "RPBE": -8.6}}, "activation energy at 400 °C, eV": {"r²SCAN": 0.33, "r²SCAN+rVV10": 0.33, "PBEsol": 0.25, "RPBE": 0.27}, "log₁₀ D₀ at 400 °C, with D₀ in m²/s": {"r²SCAN": -7.3, "r²SCAN+rVV10": -7.3, "PBEsol": -7.3, "RPBE": -7.3}}, "log₁₀ of the permeability, in atoms m⁻¹ s⁻¹": {"under P₂": {"100 °C": {"r²SCAN": -27.8, "r²SCAN+rVV10": -26.7, "PBEsol": -23.0, "RPBE": -27.9}, "400 °C": {"r²SCAN": -7.9, "r²SCAN+rVV10": -7.3, "PBEsol": -5.2, "RPBE": -7.9}, "800 °C": {"r²SCAN": 1.4, "r²SCAN+rVV10": 1.8, "PBEsol": 3.0, "RPBE": 1.4}}, "under PH₃ and H₂": {"100 °C": {"r²SCAN": -34.1, "r²SCAN+rVV10": -33.0, "PBEsol": -30.7, "RPBE": -32.0}, "400 °C": {"r²SCAN": -9.0, "r²SCAN+rVV10": -8.4, "PBEsol": -7.1, "RPBE": -7.8}, "800 °C": {"r²SCAN": 2.8, "r²SCAN+rVV10": 3.2, "PBEsol": 4.0, "RPBE": 3.5}}}}, "the lowest form, in r²SCAN": {"form": "The guest lies 1.58 Å from the nearest site, which is one of Mo.", "guest's nearest atoms' distances, Å": {"Mo": [2.16, 2.16, 2.3, 2.3, 2.3, 2.3]}, "guest's Bader charge, e": -0.97, "guest's Bader volume, Å³": 13.0, "quanta of the guest's vibrations, meV": [50, 50, 74], "relaxation volume, Å³": 19.0, "strain energy of the fixed cell, eV": 0.18, "atoms around the guest (x y z from it, Å)": "Mo 0.00 0.00 -2.16; Mo 0.00 0.00 2.16; Mo 1.63 -1.63 0.00; Mo -1.63 1.63 0.00; Mo -1.63 -1.63 0.00; Mo 1.63 1.63 0.00; Mo 0.00 3.17 1.61; Mo 3.17 0.00 1.61"}, "the highest saddle for travel in all three dimensions, in r²SCAN": {"on a hop in which": "the guest moves 0.78 Å", "form": "The guest lies 1.7 Å from the nearest site, which is one of Mo.", "guest's nearest atoms' distances, Å": {"Mo": [2.18, 2.18, 2.22, 2.22, 2.63, 2.63]}, "guest's Bader charge, e": -0.89, "guest's Bader volume, Å³": 13.3, "quanta of the guest's vibrations across the path, meV": [57, 66], "relaxation volume, Å³": 18.9, "strain energy of the fixed cell, eV": 0.18, "atoms around the guest (x y z from it, Å)": "Mo 0.72 0.00 -2.06; Mo 0.72 0.00 2.06; Mo -1.05 1.96 0.00; Mo -1.05 -1.96 0.00; Mo 2.12 -1.56 0.00; Mo 2.12 1.56 0.00; Mo -2.46 0.00 -1.57; Mo -2.46 0.00 1.57"}, "path": {"about": "These hops can be repeated without end, with any steps between forms that differ by under 0.35 Å, which are taken to have no barrier and aren't listed. Energies here are r²SCAN's with the quicker settings, which can be 0.1 eV or more off, over form A, which is the lowest. A form with no energy wasn't fully relaxed in DFT, and its shape may be a learned potential's.", "forms": {"A": {"energy, eV": 0.0, "form": "The guest lies 1.58 Å from the nearest site, which is one of Mo.", "guest's nearest atoms' distances, Å": {"Mo": [2.16, 2.16, 2.3, 2.3, 2.3, 2.3]}}, "B": {"energy, eV": null, "form": "The guest lies 1.76 Å from the nearest site, which is one of Mo.", "guest's nearest atoms' distances, Å": {"Mo": [2.2, 2.2, 2.2, 2.21, 2.74, 2.76, 2.77, 2.77]}}}, "hops": [{"from": "A", "to": "B", "in which": "the guest moves 0.78 Å", "top, eV": 0.43}, {"from": "B", "to": "A", "in which": "the guest moves 0.78 Å", "top, eV": 0.43}]}, "notes_on_the_results": {"doubts": ["With the quicker settings, which chose the path, r²SCAN's barrier was 0.43 eV."]}, "run_times": ["a perfect crystal, relaxed in r²SCAN in VASP, 3 runs (1 atoms): 62 to 124 s each on 32 vCPUs (AMD EPYC).", "a perfect crystal, relaxed in PBEsol in VASP, 2 runs (1 atoms): 40 to 48 s each on 32 vCPUs (AMD EPYC).", "a perfect crystal, relaxed in RPBE in VASP, 2 runs (1 atoms): 36 to 49 s each on 32 vCPUs (AMD EPYC).", "a perfect crystal, relaxed in r²SCAN+rVV10 in VASP, 2 runs (1 atoms): 50 to 160 s each on 32 vCPUs (AMD EPYC).", "a reference gas, relaxed in r²SCAN in VASP, with its vibrations, 3 runs (2 to 4 atoms): 186 to 377 s each on 16 vCPUs (AMD EPYC).", "a reference gas, relaxed in PBEsol in VASP, with its vibrations, 3 runs (2 to 4 atoms): 65 to 195 s each on 16 vCPUs (AMD EPYC, Intel Xeon).", "a reference gas, relaxed in RPBE in VASP, with its vibrations, 3 runs (2 to 4 atoms): 90 to 153 s each on 16 vCPUs (AMD EPYC).", "a reference gas, relaxed in r²SCAN+rVV10 in VASP, with its vibrations, 3 runs (2 to 4 atoms): 446 to 859 s each on 16 vCPUs (AMD EPYC).", "single points in r²SCAN and r²SCAN+rVV10 in VASP, with Bader charges by critic2, and r²SCAN's levels on the fine mesh, 3 runs (108 to 109 atoms): 4,303 to 6,511 s each on 32 vCPUs (AMD EPYC, Intel Xeon).", "a PBEsol single point in VASP, on the coarse mesh, 3 runs (108 to 109 atoms): 1,063 to 1,205 s each on 16 vCPUs (AMD EPYC).", "a RPBE single point in VASP, on the coarse mesh, 3 runs (108 to 109 atoms): 1,213 to 1,858 s each on 16 vCPUs (AMD EPYC, Intel Xeon).", "a search for forms and paths with the learned potential PET-OMat-S 1.0, which only proposes structures (109 atoms): 336 s on 8 vCPUs (AMD EPYC).", "a search for forms and paths with the learned potential PET-MAD-S 1.6, which only proposes structures (109 atoms): 570 s on 8 vCPUs (AMD EPYC).", "the choice of the next runs, with any further paths from the learned potential PET-OMat-S 1.0, 3 runs: 1 to 2 s each on 4 vCPUs (AMD EPYC, Intel Xeon).", "a r²SCAN single point in VASP, to screen a proposed structure, 5 runs (109 atoms): 871 to 1,875 s each on 16 vCPUs (AMD EPYC, Intel Xeon).", "a r²SCAN relaxation in VASP, with the guest's force constants (109 atoms): 4,639 s on 32 vCPUs (AMD EPYC).", "a r²SCAN search for a saddle in VASP, with the guest's force constants and a descent to its ends (109 atoms): 6,808 s on 32 vCPUs (AMD EPYC).", "PBEsol single points in VASP, with and without spin, 2 runs (109 atoms): 2,954 to 4,448 s each on 16 vCPUs (AMD EPYC)."]}